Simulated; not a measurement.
{"formula": "Sc2RhGeSi", "space_group": "C2/m", "property": "Bader charges", "method": {"name": "r²SCAN, with Bader's analysis of the density", "program": "our DFT code", "known_error": "In our tests on over 100 crystals, our DFT code's and VASP's mean charges of an element differed by 0.01 e in the median, and by about 0.3 e at most, in perchlorates, where our DFT code's match a calculation with all the electrons."}, "notes": ["A Bader charge is not an oxidation state: in a salt it's usually smaller, and in an alloy it also counts how the atoms share the space.", "Our own script averages the atoms' charges, and gives any maximum of the density on a bond between two like atoms of a non-metal or metalloid to those atoms.", "Electrons between the atoms, as in an electride, count as an atom's unless the density has a maximum there."], "structure": {"cell": {"a": 10.129, "b": 4.044, "c": 9.623, "beta": 118.27}, "sites": [["Sc", "4i", 0.0005, 0, 0.1715], ["Sc", "4i", 0.1805, 0, 0.6107], ["Rh", "4i", 0.2718, 0, 0.1245], ["Ge", "4i", 0.4738, 0, 0.6215], ["Si", "4i", 0.3628, 0, 0.9306]], "relaxed_in": "r²SCAN", "starting_structure": "a guess, made by putting other elements into another crystal's structure, and relaxing or resizing it with learned potentials"}, "values": {"mean_charges_e": {"Sc": 1.55, "Rh": -1.4, "Ge": -1.48, "Si": -0.23}, "mean_basin_volumes_Å3": {"Sc": 11.5, "Rh": 21.3, "Ge": 26.5, "Si": 15.9}}, "ground_state": {"method": "r²SCAN", "program": "our DFT code", "energy_above_hull_meV_per_atom": 5, "magnetic_order": "none"}, "run_times": {"this_property": ["Our DFT code, r²SCAN single point with Bader charges (10 atoms, 540 k-points): 14 s on 16 vCPUs (AMD EPYC)."]}}